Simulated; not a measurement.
{"material": "Fm-3m VH₂(111) on Fm-3m BaF₂(111)", "family": "metals on semiconductors and insulators", "design": {"substrate": "BaF2", "film": "VH2", "fit": 1}, "method": "One abrupt interface between two stoichiometric slabs in vacuum, at 0 K, with the film strained to the substrate. Indices are on the axes of each space group's standard setting. Each crystal was relaxed beforehand in r²SCAN+rVV10 in VASP. The learned potential PET-MAD ranked its faces and endings, and with D3 chose the arrangement, and but for magnetic metals and some other magnets set the film's thinning and inner displacements and each slab's far face, which DFT holds as they are. r²SCAN+rVV10 in our DFT code (PAW, 480 eV, dipole correction) relaxed up to 6 Å on each side of the interface, and the same atoms of each slab alone, for up to three pairs of endings. The values are those of the pair with the highest work of separation less the cost of its two cuts, which is the potential's less what the bare slabs gain in DFT. Band edges are those of the unstrained bulk crystals in HSE06, plus any spin–orbit shift from r²SCAN in VASP, lined up by the atoms' potentials in each slab's middle, and followed to the interface along any field there.", "check_against_measurements": {"summary": "The barriers were compared with published measurements on 249 pairs, whatever face was measured and with a pair's two barriers related by its measured gap, and were 0.45 eV off for electrons and 0.53 for holes (root mean square), with the largest misses on wide gaps. Their differences between two substrates under one metal beat predicting none, though for electrons only narrowly without the gaps of over 5 eV, but those between two metals on one substrate didn't: they were 0.44 eV off against 0.38, though 70% of those measured at 0.2 eV or more had the right sign. The works were compared with those of 62 pairs, mostly from liquid drops on ceramics or glass and then raised by 28% (the median by which the solid metals' calculated surface energies exceed their liquids' measured surface tensions), and were 0.76 J/m² too high on average, most of all on nitrides, SiC and diamond, and their differences were worse than predicting none (1.04 against 0.54 J/m²). The dipole is unchecked. Where two metals' barriers were calculated to differ by 0.65 eV or more, the measured difference was typically a third of that, so a ranking of metals is the calculation's, and may not hold in real contacts. The 25 electron barriers that were calculated at 0.6 eV or less, with 1.5 eV or more for holes, were 0.5 eV too low on average. About a fifth of the library was added after this comparison: most of its magnets, ordered alloys and semimetals, every crystal of over 24 atoms, and those with Pr, Nd or a noble gas. Eleven electron barriers with those metals, seven of them Cr's, were then 0.77 eV off, or 0.43 without Cr on BN, which was 2.2 eV too low. Three more were stopped unfinished.", "properties": {"electron barrier": {"bar": "missed, with an error in a change of substrate of 0.63 eV, against a bar of 0.40 and 1.31 for predicting no change", "least_change_taken_as_resolved": "0.65 eV"}, "hole barrier": {"bar": "missed, with an error in a change of substrate of 0.80 eV, against a bar of 0.40 and 1.71 for predicting no change", "least_change_taken_as_resolved": "0.8 eV"}}, "failed": {"a barrier's change between two metals on one substrate": "an error of 0.44 eV, against a bar of 0.40 and 0.38 for predicting no change", "work of separation": "an error in a change of 1.04 J/m², against a bar of 0.45 and 0.54 for predicting no change"}}, "known_limit": "Against measurements of liquid metals on crystals with a gap, this method's works of separation did worse than predicting no change. They are those of ideal, clean faces, and can be many times the measured ones, above all on diamond, SiC and nitrides. Our DFT code often warns that a k-mesh, which is shifted off Γ, lacks the crystal's symmetry. For 107 bulk crystals with that warning, the HSE06 gaps were within 0.1 eV of VASP's. Its effect on the slabs is untested.", "warnings": ["VH₂ is taken to have no magnetic order, and so has no spin here, whether or not r²SCAN would give it a moment.", "Nothing tests how far the two crystals would react in time, or whether this interface could be grown. Other faces, endings or oxygen contents can give very different values."], "substrate": {"formula": "BaF2", "space_group": "Fm-3m", "lattice_lengths_A": [6.155, 6.155, 6.155], "face": "(111)", "cells_in_the_ending": 1, "outer_planes_before_relaxing": "F, Ba at 0.9 Å, F at 1.8 Å", "on_the_relaxed_bare_face": "each element's outermost atom lies at a depth of 0.0 Å for F and 0.8 Å for Ba", "hse06_gap_eV": 8.84, "r2scan_rvv10_gap_without_spin_orbit_coupling_eV": 7.31, "spin_orbit_coupling_included": true, "bare_ionisation_energy_eV": 8.96, "bare_electron_affinity_eV": 0.12}, "film": {"formula": "VH2", "space_group": "Fm-3m", "lattice_lengths_A": [4.182, 4.182, 4.182], "face": "(111)", "cells_in_the_ending": 1, "outer_planes_before_relaxing": "H, V at 0.6 Å, H at 1.2 Å, H at 2.4 Å", "on_the_relaxed_bare_face": "each element's outermost atom lies at a depth of 0.0 Å for H and 0.9 Å for V", "note": "The lattice lengths are the unstrained crystal's, and the bare levels the strained film's.", "bare_work_function_eV": 4.57}, "fit": "9 cells of VH₂(111) on 4 of BaF₂(111), with [01-1] along [10-1], in 65.6 Å² and 180 atoms; the film is strained by −1.9% and −1.9% in the plane and +0.9% along its normal", "values": {"electron_barrier_eV": 2.92, "hole_barrier_eV": 5.91, "work_of_separation_J_per_m2": 0.35, "shortest_distance_across_A": 2.19, "interface_dipole_eV": 1.52}, "standard_errors": {}, "definitions": {"electron_barrier_eV": "The substrate's conduction edge less the Fermi level.", "hole_barrier_eV": "The Fermi level less the substrate's valence edge.", "work_of_separation_J_per_m2": "The energy to part the interface into two relaxed slabs, with the film still strained.", "shortest_distance_across_A": "The shortest distance between an atom of the substrate and one of the film.", "interface_dipole_eV": "How far joining raises the film's levels against the substrate's, from where a common vacuum level puts them."}, "search": ["the learned potential PET-MAD, with D3's dispersion, relaxed 32 placings, and has a work of separation of 0.69 J/m² for this one", "BaF₂ ends, before relaxing and in one cell of its face, in F, Ba at 0.9 Å, F at 1.8 Å", "VH₂ ends, before relaxing and in one cell of its face, in H, V at 0.6 Å, H at 1.2 Å, H at 2.4 Å"], "other_endings": [], "bonding": "shortest distance across 2.19 Å (H–F, the film's atom first); contacts within 1.17 times their covalent radii and 0.7 Å of both atoms' shortest: V–F 4.6 per nm² at 2.19–2.22 Å, H–Ba 4.6 per nm² at 2.80–2.81 Å", "structure": {"cell_A": [[8.705, 0.0, 0.0], [-4.352, 7.539, 0.0], [0.0, 0.0, 43.2]], "symbols": "F Ba F F Ba F F Ba F F Ba F F Ba F F Ba F F Ba F F Ba F F Ba F F Ba F F Ba F F Ba F F Ba F F Ba F F Ba F F Ba F F Ba F F Ba F F Ba F F Ba F F Ba F F Ba F F Ba F F Ba F H V H H V H H V H H V H H V H H V H H V H H V H H V H H V H H V H H V H H V H H V H H V H H V H H V H H V H H V H H V H H V H H V H H V H H V H H V H H V H H V H H V H H V H H V H H V H H V H H V H H V H H V H H V H", "substrate_atoms": 72, "positions_from_the_learned_potential_A": [[4.35, 7.54, 6.58], [2.17, 1.25, 7.4], [-0.0, 2.51, 8.31], [2.18, 1.26, 10.05], [-0.0, 2.51, 10.96], [0.0, 0.0, 11.86], [0.0, 2.51, 13.64], [0.0, 0.0, 14.52], [2.18, 1.26, 15.41], [0.0, 0.0, 17.19], [2.18, 1.26, 18.08], [0.0, 2.51, 18.97], [2.18, 1.26, 20.74], [0.01, 2.52, 21.6], [8.68, 0.01, 22.53], [0.15, 2.59, 24.4], [4.35, 7.54, 25.14], [2.18, 0.71, 26.38], [6.53, 3.77, 6.58], [-0.0, 5.02, 7.4], [-2.18, 6.28, 8.31], [0.0, 5.03, 10.05], [-2.18, 6.28, 10.96], [-2.18, 3.77, 11.86], [-2.18, 6.28, 13.64], [-2.18, 3.77, 14.52], [0.0, 5.03, 15.41], [-2.18, 3.77, 17.19], [0.0, 5.03, 18.08], [-2.18, 6.28, 18.97], [0.0, 5.03, 20.74], [-2.18, 6.28, 21.57], [6.53, 3.74, 22.53], [-2.17, 6.28, 24.19], [6.53, 3.76, 25.14], [-0.44, 5.28, 26.36], [0.0, 7.54, 6.58], [6.53, 1.25, 7.4], [4.35, 2.51, 8.31], [6.53, 1.26, 10.05], [4.35, 2.51, 10.96], [4.35, -0.0, 11.86], [4.35, 2.51, 13.64], [4.35, -0.0, 14.52], [6.53, 1.26, 15.41], [4.35, -0.0, 17.19], [6.53, 1.26, 18.08], [4.35, 2.51, 18.97], [6.53, 1.26, 20.74], [4.34, 2.52, 21.6], [4.37, 0.01, 22.53], [4.21, 2.6, 24.4], [0.01, 7.54, 25.13], [6.53, 1.26, 25.36], [2.18, 3.77, 6.58], [4.35, 5.02, 7.4], [2.18, 6.28, 8.31], [4.35, 5.03, 10.05], [2.17, 6.28, 10.96], [2.18, 3.77, 11.86], [2.18, 6.28, 13.64], [2.18, 3.77, 14.52], [4.35, 5.03, 15.41], [2.18, 3.77, 17.19], [4.35, 5.03, 18.08], [2.18, 6.28, 18.97], [4.35, 5.03, 20.74], [2.17, 6.27, 21.6], [2.17, 3.77, 22.61], [2.18, 6.11, 24.4], [2.17, 3.77, 25.31], [4.8, 5.27, 26.37], [5.09, 3.76, 36.62], [3.64, 2.92, 35.82], [5.09, 2.08, 35.26], [3.63, 2.92, 34.08], [5.08, 2.08, 33.44], [5.08, 3.76, 32.82], [5.07, 2.09, 31.64], [5.09, 3.78, 31.01], [3.63, 2.92, 30.44], [5.09, 3.76, 29.19], [3.63, 2.91, 28.71], [5.07, 2.08, 27.83], [-2.16, 6.27, 36.62], [5.09, 5.43, 35.82], [-2.16, 4.59, 35.26], [5.09, 5.43, 34.08], [-2.17, 4.6, 33.44], [-2.17, 6.27, 32.82], [-2.17, 4.62, 31.62], [-2.17, 6.27, 30.9], [5.08, 5.43, 30.28], [-2.17, 6.27, 29.02], [5.03, 5.4, 28.43], [-2.17, 4.45, 27.85], [3.64, 1.25, 36.62], [2.19, 0.41, 35.82], [-0.71, 7.11, 35.26], [2.18, 0.41, 34.08], [-0.72, 7.11, 33.44], [3.63, 1.24, 32.82], [-0.75, 7.09, 31.62], [3.61, 1.23, 31.01], [2.18, 0.41, 30.28], [3.63, 1.22, 29.19], [2.18, 0.46, 28.43], [-0.59, 7.18, 27.85], [-0.71, 3.76, 36.62], [6.54, 2.92, 35.82], [-0.71, 2.08, 35.26], [6.54, 2.92, 34.08], [-0.72, 2.08, 33.44], [-0.72, 3.76, 32.82], [-0.71, 2.09, 31.64], [-0.73, 3.78, 31.01], [6.54, 2.92, 30.4], [-0.73, 3.77, 29.19], [6.53, 2.87, 28.66], [-0.7, 2.08, 27.83], [0.74, 6.27, 36.62], [-0.71, 5.43, 35.82], [0.74, 4.59, 35.26], [-0.72, 5.43, 34.08], [0.73, 4.6, 33.44], [0.73, 6.27, 32.82], [0.72, 4.6, 31.64], [0.71, 6.26, 31.01], [-0.72, 5.43, 30.28], [0.72, 6.27, 29.19], [-0.67, 5.4, 28.43], [0.89, 4.5, 27.9], [6.55, 1.25, 36.62], [5.09, 0.41, 35.82], [2.19, 7.11, 35.26], [5.09, 0.41, 34.08], [2.18, 7.11, 33.44], [6.54, 1.24, 32.82], [2.18, 7.09, 31.64], [6.53, 1.24, 31.06], [5.08, 0.4, 30.41], [6.54, 1.24, 29.27], [5.13, 0.43, 28.67], [2.18, 7.09, 27.84], [2.19, 3.76, 36.62], [0.74, 2.92, 35.82], [2.19, 2.08, 35.26], [0.73, 2.92, 34.08], [2.18, 2.08, 33.44], [2.18, 3.76, 32.82], [2.18, 2.07, 31.65], [2.18, 3.76, 31.06], [0.73, 2.92, 30.44], [2.18, 3.75, 29.29], [0.73, 2.91, 28.71], [2.19, 2.27, 27.9], [3.64, 6.27, 36.62], [2.19, 5.43, 35.82], [3.64, 4.59, 35.26], [2.18, 5.43, 34.08], [3.63, 4.6, 33.44], [3.63, 6.27, 32.82], [3.64, 4.59, 31.64], [3.66, 6.26, 31.01], [2.18, 5.43, 30.44], [3.65, 6.27, 29.19], [2.18, 5.44, 28.71], [3.47, 4.49, 27.9], [0.74, 1.25, 36.62], [7.99, 0.41, 35.82], [-3.61, 7.11, 35.26], [7.99, 0.41, 34.08], [-3.62, 7.11, 33.44], [0.73, 1.24, 32.82], [-3.6, 7.09, 31.62], [0.75, 1.23, 31.01], [7.99, 0.4, 30.41], [0.74, 1.22, 29.19], [7.95, 0.43, 28.67], [-3.75, 7.17, 27.85]], "relaxed_positions_A": [[4.35, 7.54, 6.58], [2.17, 1.25, 7.4], [-0.0, 2.51, 8.31], [2.18, 1.26, 10.05], [-0.0, 2.51, 10.96], [0.0, 0.0, 11.86], [0.0, 2.51, 13.64], [0.0, 0.0, 14.52], [2.18, 1.26, 15.41], [0.0, 0.0, 17.19], [2.18, 1.26, 18.08], [0.0, 2.51, 18.97], [2.18, 1.26, 20.74], [0.01, 2.52, 21.65], [8.7, 0.0, 22.51], [0.17, 2.61, 24.36], [4.35, 7.53, 25.13], [2.18, 0.82, 26.3], [6.53, 3.77, 6.58], [-0.0, 5.02, 7.4], [-2.18, 6.28, 8.31], [0.0, 5.03, 10.05], [-2.18, 6.28, 10.96], [-2.18, 3.77, 11.86], [-2.18, 6.28, 13.64], [-2.18, 3.77, 14.52], [0.0, 5.03, 15.41], [-2.18, 3.77, 17.19], [0.0, 5.03, 18.08], [-2.18, 6.28, 18.97], [0.0, 5.03, 20.74], [-2.18, 6.28, 21.59], [6.53, 3.76, 22.51], [-2.18, 6.28, 24.17], [6.53, 3.77, 25.13], [-0.35, 5.23, 26.28], [0.0, 7.54, 6.58], [6.53, 1.25, 7.4], [4.35, 2.51, 8.31], [6.53, 1.26, 10.05], [4.35, 2.51, 10.96], [4.35, 0.0, 11.86], [4.35, 2.51, 13.64], [4.35, 0.0, 14.52], [6.53, 1.26, 15.41], [4.35, 0.0, 17.19], [6.53, 1.26, 18.08], [4.35, 2.51, 18.97], [6.53, 1.26, 20.74], [4.34, 2.52, 21.65], [4.36, 0.0, 22.51], [4.18, 2.61, 24.36], [-0.0, 7.53, 25.12], [6.53, 1.26, 25.06], [2.18, 3.77, 6.58], [4.35, 5.02, 7.4], [2.18, 6.28, 8.31], [4.35, 5.03, 10.05], [2.17, 6.28, 10.96], [2.18, 3.77, 11.86], [2.18, 6.28, 13.64], [2.18, 3.77, 14.52], [4.35, 5.03, 15.41], [2.18, 3.77, 17.19], [4.35, 5.03, 18.08], [2.18, 6.28, 18.97], [4.35, 5.03, 20.74], [2.18, 6.27, 21.65], [2.18, 3.77, 22.56], [2.18, 6.09, 24.36], [2.18, 3.77, 25.32], [4.71, 5.23, 26.28], [5.1, 3.75, 36.7], [3.65, 2.91, 35.9], [5.1, 2.07, 35.33], [3.64, 2.91, 34.15], [5.09, 2.08, 33.52], [5.09, 3.75, 32.9], [5.07, 2.09, 31.71], [5.09, 3.78, 31.07], [3.63, 2.92, 30.5], [5.1, 3.78, 29.24], [3.64, 2.91, 28.77], [5.07, 2.09, 27.8], [-2.15, 6.26, 36.7], [5.1, 5.43, 35.9], [-2.15, 4.59, 35.33], [5.09, 5.43, 34.15], [-2.16, 4.59, 33.52], [-2.16, 6.26, 32.9], [-2.17, 4.63, 31.68], [-2.17, 6.27, 30.94], [5.08, 5.43, 30.32], [-2.17, 6.27, 29.03], [5.02, 5.4, 28.47], [-2.17, 4.47, 27.83], [3.65, 1.24, 36.7], [2.2, 0.4, 35.9], [-0.7, 7.1, 35.33], [2.19, 0.4, 34.15], [-0.71, 7.1, 33.52], [3.64, 1.24, 32.9], [-0.75, 7.09, 31.68], [3.62, 1.23, 31.07], [2.18, 0.41, 30.31], [3.62, 1.22, 29.24], [2.18, 0.48, 28.46], [-0.61, 7.17, 27.84], [-0.7, 3.75, 36.7], [6.55, 2.91, 35.9], [-0.7, 2.07, 35.33], [6.55, 2.91, 34.15], [-0.71, 2.08, 33.52], [-0.71, 3.75, 32.9], [-0.71, 2.09, 31.71], [-0.72, 3.78, 31.07], [6.54, 2.92, 30.46], [-0.75, 3.77, 29.23], [6.52, 2.88, 28.71], [-0.72, 2.08, 27.8], [0.75, 6.26, 36.7], [-0.7, 5.43, 35.9], [0.75, 4.59, 35.33], [-0.71, 5.43, 34.15], [0.74, 4.59, 33.52], [0.74, 6.26, 32.9], [0.73, 4.6, 31.72], [0.72, 6.26, 31.07], [-0.72, 5.43, 30.32], [0.7, 6.29, 29.23], [-0.66, 5.4, 28.47], [0.88, 4.51, 27.94], [6.55, 1.24, 36.7], [5.1, 0.4, 35.9], [2.2, 7.1, 35.33], [5.09, 0.4, 34.15], [2.19, 7.1, 33.52], [6.54, 1.24, 32.9], [2.18, 7.09, 31.71], [6.53, 1.24, 31.12], [5.08, 0.4, 30.46], [6.53, 1.25, 29.31], [5.12, 0.44, 28.71], [2.18, 7.11, 27.8], [2.2, 3.75, 36.7], [0.75, 2.91, 35.9], [2.2, 2.07, 35.33], [0.74, 2.91, 34.15], [2.19, 2.08, 33.52], [2.19, 3.75, 32.9], [2.18, 2.07, 31.72], [2.19, 3.75, 31.14], [0.74, 2.92, 30.51], [2.18, 3.76, 29.35], [0.71, 2.91, 28.77], [2.18, 2.26, 27.94], [3.65, 6.26, 36.7], [2.2, 5.43, 35.9], [3.65, 4.59, 35.33], [2.19, 5.43, 34.15], [3.64, 4.59, 33.52], [3.64, 6.26, 32.9], [3.65, 4.6, 31.72], [3.65, 6.26, 31.07], [2.19, 5.42, 30.51], [3.65, 6.28, 29.24], [2.18, 5.45, 28.77], [3.48, 4.51, 27.94], [0.75, 1.24, 36.7], [8.0, 0.4, 35.9], [-3.6, 7.1, 35.33], [8.0, 0.4, 34.15], [-3.61, 7.1, 33.52], [0.74, 1.24, 32.9], [-3.59, 7.09, 31.68], [0.75, 1.23, 31.07], [7.99, 0.4, 30.46], [0.73, 1.22, 29.23], [7.94, 0.43, 28.71], [-3.73, 7.17, 27.85]], "largest_force_eV_per_A": 0.052}, "run_times": ["structure search with the learned potential PET-MAD and D3 (180 atoms): 402 s on 16 vCPUs (AMD EPYC).", "r²SCAN+rVV10 potentials and edges of a bulk crystal in our DFT code (3 atoms): 10 s on 16 vCPUs (AMD EPYC).", "HSE06 band edges of a bulk crystal in our DFT code (3 atoms): 6 s on 16 vCPUs (AMD EPYC).", "r²SCAN+rVV10 relaxation of a slab in our DFT code, 3 runs (72 to 180 atoms): 53 to 209 s each on 16 vCPUs (AMD EPYC).", "r²SCAN+rVV10 single point of a slab in our DFT code, 3 runs (72 to 180 atoms): 40 to 213 s each on 16 vCPUs (AMD EPYC)."]}